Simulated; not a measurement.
{"formula": "HfO(SO4)", "space_group": "Pnma", "property": "phonon spectrum", "method": {"name": "harmonic phonons by finite displacements in r²SCAN", "program": "Our DFT code for the forces and phonopy 4.13 for the interpolation, with our own scripts for the force constants and sums", "known_error": "In our tests of r²SCAN, 11 of 136 crystals with a measured structure had an imaginary mode, and in 7 crystals whose lowest mode was at 20i to 73i cm⁻¹, VASP's lay within 9 cm⁻¹ of it."}, "notes": ["The force constants are from frozen waves at 8 distinct wavevectors, on a superlattice that is at least 11 Å across.", "The LO–TO splitting is from Born charges and ε∞ found by perturbation theory in our DFT code with r²SCAN.", "The optical frequencies at Γ are without the shift of the longitudinal modes.", "The zone's boundary is listed only where a wave doubles the cell.", "The dispersion's lines are in the reciprocal axes of the conventional cell, and run from Γ up to the wave that doubles the primitive cell. A point with * is interpolated, which is least sure for the lowest branches, and can make a real mode imaginary. At ζ = 0 the longitudinal modes have their shift for that direction.", "A negative frequency is an imaginary one.", "Wavevectors q are in the reciprocal axes of the conventional cell.", "The values leave out spin–orbit coupling.", "The remaining notes are on the crystal's structure and ground state.", "The gap in r²SCAN is typically 20 to 30% too narrow, by our tests."], "caution": "Some of these results are doubtful; see the notes after them.", "structure": {"cell": {"a": 11.591, "b": 5.527, "c": 6.923}, "sites": [["Hf", "4c", 0.0606, 0.25, 0.1619], ["S", "4c", 0.3461, 0.25, 0.9737], ["O", "4a", 0, 0, 0], ["O", "4c", 0.2247, 0.25, 0.037], ["O", "4c", 0.4191, 0.25, 0.1483], ["O", "8d", 0.1323, 0.5304, 0.3617]], "relaxed_in": "r²SCAN", "starting_structure": "a guess, made by putting other elements into another crystal's structure, and relaxing or resizing it with learned potentials"}, "values": {"has_imaginary_modes": true, "most_imaginary_frequency_cm-1": -64, "most_imaginary_at": "q = (1/2, 0, 1/2)", "highest_frequency_cm-1": 1285, "optical_frequencies_at_gamma_cm-1": [-59, -43, -21, 7, 41, 69, 73, 82, 93, 97, 104, 106, 114, 128, 136, 142, 147, 148, 160, 162, 164, 173, 178, 182, 192, 196, 216, 219, 220, 222, 225, 229, 230, 237, 240, 253, 253, 284, 285, 338, 342, 411, 418, 425, 426, 428, 432, 432, 438, 608, 609, 610, 612, 612, 613, 614, 615, 628, 632, 632, 637, 690, 690, 890, 898, 1094, 1096, 1101, 1103, 1105, 1108, 1112, 1119, 1122, 1159, 1164, 1165, 1170, 1204, 1234, 1273], "highest_longitudinal_frequency_at_gamma_cm-1": 1284, "frequencies_at_zone_boundary_cm-1": {"q = (1/2, 0, 1/2)": [-64, -64, -19, -19, 23, 23, 70, 70, 74, 74, 80, 80, 88, 88, 132, 132, 137, 137, 138, 138, 153, 153, 170, 170, 171, 171, 194, 194, 207, 207, 214, 214, 220, 220, 231, 231, 238, 238, 271, 271, 279, 279, 353, 353, 414, 414, 422, 422, 432, 432, 436, 436, 610, 610, 611, 611, 612, 612, 612, 612, 632, 632, 637, 637, 690, 690, 930, 930, 1096, 1096, 1100, 1100, 1107, 1107, 1117, 1117, 1163, 1163, 1166, 1166, 1182, 1182, 1283, 1283], "q = (0, 0, 1/2)": [-61, -61, 12, 12, 30, 30, 57, 57, 78, 78, 80, 80, 91, 91, 126, 126, 128, 128, 139, 139, 154, 154, 159, 159, 192, 192, 196, 196, 205, 205, 207, 207, 217, 217, 232, 232, 234, 234, 268, 268, 289, 289, 353, 353, 414, 414, 422, 422, 431, 431, 436, 436, 609, 609, 610, 610, 612, 612, 614, 614, 632, 632, 636, 636, 690, 690, 930, 930, 1094, 1094, 1099, 1099, 1112, 1112, 1115, 1115, 1163, 1163, 1166, 1166, 1182, 1182, 1283, 1283], "q = (1/2, 0, 0)": [-54, -54, 33, 33, 40, 40, 52, 52, 58, 58, 81, 81, 93, 93, 113, 113, 126, 126, 147, 147, 154, 154, 156, 156, 177, 177, 190, 190, 210, 210, 224, 224, 225, 225, 229, 229, 236, 236, 267, 267, 312, 312, 342, 342, 414, 414, 425, 425, 431, 431, 436, 436, 609, 609, 610, 610, 613, 613, 614, 614, 630, 630, 636, 636, 690, 690, 904, 904, 1096, 1096, 1106, 1106, 1112, 1112, 1118, 1118, 1161, 1161, 1168, 1168, 1208, 1208, 1273, 1273], "q = (0, 1/2, 1/2)": [-23, -23, 55, 55, 60, 60, 78, 78, 82, 82, 98, 98, 116, 116, 127, 127, 148, 148, 150, 150, 156, 156, 168, 168, 181, 181, 202, 202, 213, 213, 222, 222, 232, 232, 236, 236, 250, 250, 253, 253, 288, 288, 296, 296, 418, 418, 420, 420, 431, 431, 432, 432, 608, 608, 611, 611, 613, 613, 621, 621, 630, 630, 634, 634, 829, 829, 839, 839, 1094, 1094, 1102, 1102, 1107, 1107, 1119, 1119, 1133, 1133, 1137, 1137, 1252, 1252, 1257, 1257], "q = (1/2, 1/2, 0)": [-22, -22, -22, -22, 79, 79, 79, 79, 96, 96, 96, 96, 123, 123, 123, 123, 146, 146, 146, 146, 167, 167, 167, 167, 198, 198, 198, 198, 216, 216, 216, 216, 230, 230, 230, 230, 255, 255, 255, 255, 292, 292, 292, 292, 418, 418, 418, 418, 433, 433, 433, 433, 610, 610, 610, 610, 616, 616, 616, 616, 632, 632, 632, 632, 840, 840, 840, 840, 1098, 1098, 1098, 1098, 1113, 1113, 1113, 1113, 1132, 1132, 1132, 1132, 1259, 1259, 1259, 1259], "q = (0, 1/2, 0)": [-12, -12, 37, 37, 70, 70, 79, 79, 101, 101, 111, 111, 116, 116, 117, 117, 136, 136, 152, 152, 162, 162, 168, 168, 194, 194, 195, 195, 222, 222, 222, 222, 228, 228, 229, 229, 248, 248, 262, 262, 291, 291, 291, 291, 414, 414, 424, 424, 430, 430, 436, 436, 609, 609, 611, 611, 615, 615, 618, 618, 630, 630, 634, 634, 829, 829, 853, 853, 1094, 1094, 1101, 1101, 1107, 1107, 1121, 1121, 1128, 1128, 1135, 1135, 1259, 1259, 1260, 1260], "q = (1/2, 1/2, 1/2)": [45, 45, 45, 45, 66, 66, 66, 66, 90, 90, 90, 90, 116, 116, 116, 116, 145, 145, 145, 145, 163, 163, 163, 163, 199, 199, 199, 199, 217, 217, 217, 217, 239, 239, 239, 239, 245, 245, 245, 245, 292, 292, 292, 292, 419, 419, 419, 419, 432, 432, 432, 432, 609, 609, 609, 609, 617, 617, 617, 617, 633, 633, 633, 633, 834, 834, 834, 834, 1098, 1098, 1098, 1098, 1113, 1113, 1113, 1113, 1135, 1135, 1135, 1135, 1255, 1255, 1255, 1255]}, "dispersion_cm-1": {"(ζ, 0, 0)": {"ζ = 0": [-59, -43, -21, 0, 0, 0, 7, 41, 69, 73, 82, 93, 97, 104, 106, 114, 128, 136, 142, 147, 147, 160, 162, 164, 173, 178, 182, 192, 197, 216, 219, 220, 222, 229, 230, 237, 240, 246, 253, 284, 285, 324, 342, 343, 411, 418, 425, 427, 428, 432, 432, 438, 608, 609, 610, 612, 613, 613, 614, 615, 628, 632, 633, 637, 689, 690, 898, 909, 1096, 1101, 1102, 1105, 1108, 1112, 1119, 1122, 1159, 1164, 1165, 1170, 1204, 1210, 1273, 1274], "ζ = 1/4*": [-58, -48, -9, 19, 29, 32, 39, 47, 61, 70, 82, 85, 87, 108, 109, 116, 125, 133, 138, 149, 154, 158, 158, 160, 174, 180, 181, 192, 200, 217, 221, 221, 223, 229, 230, 233, 236, 240, 260, 274, 298, 321, 342, 343, 412, 416, 425, 426, 429, 432, 433, 437, 609, 609, 610, 612, 612, 614, 614, 615, 628, 631, 634, 636, 690, 690, 900, 908, 1096, 1099, 1103, 1107, 1109, 1113, 1118, 1121, 1160, 1162, 1166, 1169, 1205, 1209, 1273, 1273], "ζ = 1/2": [-54, -54, 33, 33, 40, 40, 52, 52, 58, 58, 81, 81, 93, 93, 113, 113, 126, 126, 147, 147, 154, 154, 156, 156, 177, 177, 190, 190, 210, 210, 224, 224, 225, 225, 229, 229, 236, 236, 267, 267, 312, 312, 342, 342, 414, 414, 425, 425, 431, 431, 436, 436, 609, 609, 610, 610, 613, 613, 614, 614, 630, 630, 636, 636, 690, 690, 904, 904, 1096, 1096, 1106, 1106, 1112, 1112, 1118, 1118, 1161, 1161, 1168, 1168, 1208, 1208, 1273, 1273]}, "(0, ζ, 0)": {"ζ = 0": [-59, -43, -21, 0, 0, 0, 7, 41, 69, 73, 82, 93, 97, 104, 106, 114, 128, 136, 142, 147, 156, 160, 164, 173, 178, 182, 192, 196, 216, 219, 220, 221, 225, 229, 230, 234, 237, 240, 253, 253, 284, 285, 338, 342, 411, 418, 425, 426, 428, 432, 432, 438, 608, 610, 610, 612, 612, 613, 614, 615, 628, 632, 632, 637, 690, 812, 890, 898, 1094, 1096, 1101, 1103, 1105, 1108, 1112, 1119, 1122, 1164, 1165, 1170, 1204, 1234, 1267, 1273], "ζ = 1/4*": [-40, -29, 42, 46, 48, 59, 64, 75, 82, 84, 93, 98, 100, 103, 111, 114, 129, 140, 145, 156, 163, 169, 170, 178, 191, 193, 193, 194, 201, 209, 216, 222, 222, 225, 233, 239, 240, 247, 250, 265, 276, 277, 324, 329, 412, 420, 423, 424, 429, 430, 432, 439, 602, 608, 611, 611, 614, 615, 617, 619, 630, 631, 631, 635, 747, 824, 879, 880, 1093, 1095, 1101, 1103, 1104, 1107, 1112, 1119, 1124, 1142, 1154, 1156, 1239, 1245, 1264, 1266], "ζ = 1/2": [-12, -12, 37, 37, 70, 70, 79, 79, 101, 101, 111, 111, 116, 116, 117, 117, 136, 136, 152, 152, 162, 162, 168, 168, 194, 194, 195, 195, 222, 222, 222, 222, 228, 228, 229, 229, 248, 248, 262, 262, 291, 291, 291, 291, 414, 414, 424, 424, 430, 430, 436, 436, 609, 609, 611, 611, 615, 615, 618, 618, 630, 630, 634, 634, 829, 829, 853, 853, 1094, 1094, 1101, 1101, 1107, 1107, 1121, 1121, 1128, 1128, 1135, 1135, 1259, 1259, 1260, 1260]}, "(0, 0, ζ)": {"ζ = 0": [-59, -43, -21, 0, 0, 0, 7, 41, 69, 73, 82, 93, 97, 104, 106, 114, 128, 141, 142, 147, 148, 160, 162, 164, 173, 178, 182, 196, 204, 219, 220, 222, 225, 229, 230, 237, 240, 251, 253, 253, 285, 309, 338, 354, 411, 418, 425, 426, 428, 432, 432, 438, 608, 609, 610, 612, 612, 613, 614, 615, 629, 632, 632, 637, 689, 690, 890, 960, 1094, 1096, 1101, 1103, 1106, 1112, 1119, 1122, 1143, 1159, 1164, 1165, 1170, 1234, 1273, 1284], "ζ = 1/4*": [-58, -56, -48, -36, 36, 42, 62, 70, 72, 78, 80, 82, 85, 95, 117, 117, 121, 139, 144, 144, 148, 153, 157, 161, 183, 188, 193, 198, 207, 213, 213, 220, 222, 222, 228, 231, 231, 246, 255, 267, 287, 300, 345, 354, 412, 417, 423, 424, 429, 432, 433, 437, 607, 609, 610, 611, 611, 613, 613, 615, 629, 631, 636, 639, 690, 690, 905, 951, 1094, 1095, 1099, 1101, 1107, 1113, 1116, 1120, 1159, 1161, 1164, 1165, 1168, 1213, 1277, 1285], "ζ = 5/12*": [-63, -58, -36, -17, 44, 44, 56, 60, 66, 80, 81, 87, 90, 95, 115, 124, 124, 138, 140, 142, 152, 154, 156, 159, 192, 193, 195, 196, 204, 206, 208, 210, 216, 218, 231, 232, 232, 238, 263, 272, 289, 291, 351, 354, 413, 415, 422, 422, 431, 432, 435, 436, 608, 610, 610, 610, 612, 612, 614, 614, 631, 631, 636, 637, 690, 690, 922, 938, 1094, 1094, 1098, 1100, 1111, 1112, 1114, 1117, 1162, 1163, 1165, 1167, 1174, 1191, 1281, 1285], "ζ = 1/2": [-61, -61, 12, 12, 30, 30, 57, 57, 78, 78, 80, 80, 91, 91, 126, 126, 128, 128, 139, 139, 154, 154, 159, 159, 192, 192, 196, 196, 205, 205, 207, 207, 217, 217, 232, 232, 234, 234, 268, 268, 289, 289, 353, 353, 414, 414, 422, 422, 431, 431, 436, 436, 609, 609, 610, 610, 612, 612, 614, 614, 632, 632, 636, 636, 690, 690, 930, 930, 1094, 1094, 1099, 1099, 1112, 1112, 1115, 1115, 1163, 1163, 1166, 1166, 1182, 1182, 1283, 1283]}}, "density_of_states": {"bin_width_cm-1": 100, "percent_of_modes": [12, 18, 18, 2, 10, 0, 15, 1, 2, 1, 3, 11, 4], "percent_imaginary": 2.8}, "mean_frequency_cm-1": null, "zero_point_energy_meV_per_atom": null, "vibrational_entropy_J_per_K_mol_atoms": null, "isochoric_heat_capacity_J_per_K_mol_atoms": null}, "ground_state": {"method": "r²SCAN", "program": "our DFT code", "energy_above_hull_meV_per_atom": 8, "magnetic_order": "none"}, "notes_on_the_results": {"notes": ["There are imaginary modes at 7 of the 8 wavevectors that were calculated. The lowest calculated mode is 64i cm⁻¹ at q = (1/2, 0, 1/2). It has 99% of its kinetic energy on O. O moves furthest. So the crystal would distort at 0 K, unless zero-point motion prevents it. Heat can make such a structure stable, which harmonic phonons can't show.", "The sums over the modes don't count as values, since they need every mode to be real. With every imaginary mode, which is 2.8% of all, taken as a real one of the same size, the sums over the zone give a mean frequency of 473 cm⁻¹, a zero-point energy of 87.9 meV per atom, and at 298 K an entropy of 21.1 and a heat capacity of 16.7 J/(K·mol of atoms). The lowest gap in the spectrum runs from 354 to 411 cm⁻¹."]}, "run_times": {"this_property": ["Our DFT code, r²SCAN single point (28 atoms, 32 k-points): 32 s on 4 vCPUs (AMD EPYC).", "Our DFT code, r²SCAN single point, 112 runs: from 9 s (28 atoms, 32 k-points) to 35 s (56 atoms, 16 k-points) on 16 vCPUs, summing to 37 min.", "Our DFT code, r²SCAN DFPT permittivity and Born charges with their ground state (28 atoms, 24 k-points, further k-points of its own for the field's response): 23 s on 16 vCPUs (AMD EPYC).", "phonopy, phonon spectrum and thermal properties from given force constants (28 atoms): 6 s on 4 vCPUs (AMD EPYC).", "phonopy, phonon density of states from given force constants (28 atoms): 4 s on 4 vCPUs (AMD EPYC).", "phonopy, phonon dispersion from given force constants (28 atoms): 2 s on 4 vCPUs (AMD EPYC).", "Together these used 10 vCPU-hours."]}}